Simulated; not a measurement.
{"formula": "Eu2BiVO6", "space_group": "Cmc2_1", "property": "Bader charges", "method": {"name": "r²SCAN, with Bader's analysis of the density", "program": "our DFT code", "known_error": "In our tests on over 100 crystals, our DFT code's and VASP's mean charges of an element differed by 0.01 e in the median, and by about 0.3 e at most, in perchlorates, where our DFT code's match a calculation with all the electrons."}, "notes": ["Sites are numbered by element in the order of the structure's list, and are given only where an element's atoms differ by 0.05 e or more.", "A Bader charge is not an oxidation state: in a salt it's usually smaller, and in an alloy it also counts how the atoms share the space.", "Our own script averages the atoms' charges, and gives any maximum of the density on a bond between two like atoms of a non-metal or metalloid to those atoms.", "The values leave out spin–orbit coupling.", "The remaining notes are on the crystal's structure and ground state.", "r²SCAN can make the volume of a compound of divalent Eu 5% too small.", "r²SCAN puts europium's filled 4f states too high, so the real gap may be much wider than r²SCAN's.", "r²SCAN can choose the wrong magnetic order, or give one to a crystal that really has none."], "values": {"mean_charges_e": {"Eu": 1.75, "Bi": 1.89, "V": 2.12, "O": -1.25}, "charges_of_unlike_sites_e": {"O1": -1.23, "O2": -1.23, "O3": -1.32, "O4": -1.21}, "mean_basin_volumes_Å3": {"Eu": 17.6, "Bi": 20.4, "V": 8.1, "O": 15.5}}, "structure": {"cell": {"a": 9.21, "b": 12.011, "c": 5.661}, "sites": [["Eu", "8b", 0.1929, 0.1088, 0], ["Bi", "4a", 0, 0.4112, 0.0212], ["V", "4a", 0, 0.1859, 0.4511], ["O", "4a", 0, 0.0508, 0.3306], ["O", "4a", 0, 0.1904, 0.7586], ["O", "8b", 0.1471, 0.4942, 0.7592], ["O", "8b", 0.1528, 0.2488, 0.3272]], "relaxed_in": "r²SCAN", "starting_structure": "a guess, made by putting other elements into another crystal's structure, and relaxing or resizing it with learned potentials"}, "ground_state": {"method": "r²SCAN", "program": "our DFT code", "energy_above_hull_meV_per_atom": 52, "magnetic_order": "ferromagnetic"}, "run_times": {"this_property": ["Our DFT code, r²SCAN single point with Bader charges (20 atoms, 120 k-points, spin-polarised): 2.2 min on 16 vCPUs (Intel Xeon)."]}}